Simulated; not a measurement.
{"reaction": "MoO(OH)2Cl2 + H2O → MoO(OH)3Cl + HCl", "what": "Protolysis in the gas: the OH of H2O takes the place of Cl on Mo, and that leaves with its H.", "about": "One reaction of two uncharged molecules in the gas. The first is a precursor for atomic layer or chemical vapour deposition, a fragment of one or the product of its earlier exchanges, and the other a co-reactant, etchant, by-product or radical that it may meet. Such reactions run where doses overlap, and are only analogues of those on a surface. The reaction was listed by rule, so the same pair may react faster in another way, and its molecules may never have been made. Each is taken as a monomer, though some, such as BH3 and many of Al's, dimerise. Formulas show which atoms are joined, and no multiple bonds.", "method": {"program": "PySCF 2.15.1, in Gaussian basis sets with density fitting. Elements beyond Kr have scalar-relativistic core potentials, and lighter ones no relativity.", "search": "The learned potential OrbMol-v2 searched each molecule's shapes, conformers and spins. It sought the path from random guesses with the bonds half made, and by drawing the free molecules together, and followed each saddle down on both sides. Isomers of one complex are taken to interconvert freely.", "structures": "The lowest few forms of each molecule and the lowest path's saddles were relaxed in ωB97X-D3(BJ), in def2-TZVP with def2-SVP on C and H. So were that path's intermediates, and the reactants' complex and the deepest one where the potential binds them by over 34 kJ/mol, in one whole spin. That functional also gave the harmonic vibrations (by finite differences), the dipoles, the Mayer bond orders and the Hirshfeld charges, whose free atoms are spherical, spin-restricted Hartree–Fock ones.", "energies": "Single points on those structures in def2-TZVPD, with no counterpoise correction. ωB97M-V is the main method, and each molecule has the spin that is lowest in it. Open shells are unrestricted, and so is a singlet saddle, pair's complex or molecule with a partly filled d shell, where ωB97X-D3(BJ) finds that lower. Those states were tested for stability only in that functional, from which the others start. The d⁰ molecules of Cr, Ru and Os were tested too, unless a doubt says otherwise, but are taken as open shells only where all four functionals prefer that by 8 kJ/mol or more, since exact exchange favours it. Other singlet molecules are restricted and untested. r²SCAN has no exact exchange, and usually puts barriers too low. Spin–orbit coupling is left out, but for the levels of free O, OH and halogen atoms, which are from separate first-order PBE0 runs in our DFT code.", "CCSD(T)": "On restricted Hartree–Fock orbitals with a frozen core, in def2-TZVPP, plus MP2's change on going to def2-QZVPP. It isn't extrapolated to a complete basis. Transition metals' outer s and p shells, and the d shells of Ga to Br and In to I, are correlated in these valence bases with no counterpoise correction, which overbinds their saddles and complexes (by up to 26 kJ/mol, or 39%, in a few tests in MP2).", "thermal_terms": "Ideal gases at 1 bar, of rigid rotors with unscaled harmonic vibrations, each in one conformer. The entropy of modes under about 100 cm⁻¹ is damped by Grimme's formula. All the methods share these terms.", "rates": "Transition-state theory from the free reactants over each saddle, with Eckart's tunnelling. That is in series with their meeting, as hard spheres 5 Å across, and with the products' parting, by detailed balance with such a meeting (or for a single product, with its falling apart at kT/h). They're forward rates, in the limit of high pressure, with any complex in a steady state. An error of 10 kJ/mol changes one eightfold at 300 °C. The shared entropies' error can be tenfold too, and isn't in the spread."}, "known_errors": ["Against measurements on small molecules, ωB97M-V missed three of our five marks. Its reaction enthalpies are off by 7 kJ/mol on average (8%) in 27 cases with no transition metal, which passed, and by 20 (24%) in 14 with one, which missed. Its 16 rates of abstraction are off threefold on average, which passed. Its 12 other rates are off twentyfold, and their changes between like cases by 106%, which missed. The worst are its only two of transition metals: Ti(NMe2)4 with NH3 is ten million times too slow, for no known reason, and Fe(CO)4 with H2, which changes spin, 20,000 times too fast. Its 20 activation energies are off by 7 kJ/mol (42%), which missed. In that order CCSD(T), which lacks that Ti case, is off by 6%, 16%, elevenfold, eightfold and 21%. Four more cases have no calculated rate. Nearly all the rates are of silanes and germanes, and none is of Mo, W, Ru, Rh or Ir, nor of an exchange between centres, a silylation, an addition to an oxo or a transfer of O.", "In 47 random cases with a rate, most of them small, a separate search from other random starts gave one over ten times higher in 1 (2%), by 300,000 times, and over ten times lower in 2.", "DFT refines only the potential's lowest saddle for a stage, unless that fails. "], "molecules": {"MoO(OH)2Cl2": {"spin": "singlet", "reacting_bonds": ["Mo–Cl 2.38 Å, order 0.87"], "charges_e": ["Mo +0.92"], "dipole_D": 1.88, "symmetry_number": 1}, "H2O": {"spin": "singlet", "reacting_bonds": ["H–O 0.96 Å, order 1.00"], "dipole_D": 2.05, "symmetry_number": 2}, "MoO(OH)3Cl": {"spin": "singlet", "reacting_bonds": ["Mo–O 1.87 Å, order 1.03"], "charges_e": ["Mo +0.99"], "dipole_D": 3.07, "symmetry_number": 1}, "HCl": {"spin": "singlet", "reacting_bonds": ["H–Cl 1.28 Å, order 0.99"], "dipole_D": 1.26, "symmetry_number": 1}}, "reaction_enthalpy_at_298_K_kJ_mol": {"ωB97M-V": 13.8, "PW6B95-D3(BJ)": 21.3, "PBE0-D3(BJ)": 22.2, "r²SCAN-D4": 18.8, "CCSD(T)": 21.6, "range": "8.4 kJ/mol, 43% of their mean size", "signs": "agree"}, "of_which_zero_point_kJ_mol": -8.0, "reaction_entropy_at_298_K_J_mol_K": 0.0, "ωB97M-V_reaction_free_energy_at_1_bar_kJ_mol": {"100 °C": 13.9, "200 °C": 13.8, "300 °C": 13.7, "400 °C": 13.4}, "paths": [{"whole_spin": "singlet", "tries": 276, "path": "The lowest found. A lower one may exist.", "stages": [{"saddle_between": "the reactants' complex and the products' complex, by descents in DFT", "imaginary_mode_cm-1": "467i", "enthalpy_over_the_free_reactants_at_298_K_kJ_mol": {"ωB97M-V": 2.9, "PW6B95-D3(BJ)": 9.3, "PBE0-D3(BJ)": 2.3, "r²SCAN-D4": -6.5, "CCSD(T)": 10.5, "range": "17.0 kJ/mol, of values near zero", "signs": "differ"}, "of_which_zero_point_kJ_mol": -2.8, "entropy_at_298_K_J_mol_K": -154.4, "parting": ["Mo–Cl 3.05 Å, order 0.31", "H–O 1.37 Å, order 0.28"], "forming": ["Mo–O 2.02 Å, order 0.73", "H–Cl 1.44 Å, order 0.66"], "charge_on_the_first_reactants_atoms_e": 0.03, "structure_Å": "Mo 0.00 0.00 0.00; Cl -1.02 -2.10 -0.18; Cl 2.56 -1.63 -0.25; O 0.13 -0.32 1.81; H 0.59 -1.09 2.17; O 1.39 1.20 -0.17; H 2.30 0.88 -0.27; O -1.30 0.98 -0.16; O 0.60 -0.55 -1.85; H 1.68 -1.20 -1.31; H 0.04 -1.24 -2.22"}], "lowest_complexes_found": [{"what": "the reactants' complex", "enthalpy_over_the_free_reactants_at_298_K_kJ_mol": {"ωB97M-V": -45.4, "PW6B95-D3(BJ)": -40.0, "PBE0-D3(BJ)": -37.8, "r²SCAN-D4": -40.9, "range": "7.6 kJ/mol, 19% of their mean size", "signs": "agree"}, "entropy_at_298_K_J_mol_K": -132.0, "parting": ["Mo–Cl 2.33 Å, order 0.99", "H–O 0.97 Å, order 0.96"], "forming": ["Mo–O 2.49 Å, order 0.27", "H–Cl 2.69 Å, order 0.00"], "charge_on_the_first_reactants_atoms_e": -0.13}]}], "rates": {"°C": [100, 200, 300, 400], "log10_rate_constant_cm3_per_molecule_and_s": {"ωB97M-V": [-14.9, -14.7, -14.5, -14.3], "PW6B95-D3(BJ)": [-15.8, -15.4, -15.0, -14.8], "PBE0-D3(BJ)": [-14.8, -14.6, -14.4, -14.2], "r²SCAN-D4": [-13.6, -13.6, -13.6, -13.6], "CCSD(T)": [-16.0, -15.5, -15.1, -14.9], "range": [2.4, 1.9, 1.5, 1.3]}, "ωB97M-V_log10_chance_per_collision": [-5.6, -5.4, -5.3, -5.2], "ωB97M-V_limited_at_300_°C_by": "a saddle", "ωB97M-V_tunnelling_factor_at_the_highest_saddle": [1.0, 1.0, 1.0, 1.0]}, "run_times": ["search over shapes, conformers and spins, with the learned potential OrbMol-v2, 4 runs (2 to 9 atoms): 10 to 38 s each on 4 vCPUs (AMD EPYC, Intel Xeon).", "ωB97X-D3(BJ) relaxations and vibrations, and single points in four functionals, in PySCF, 2 runs (8 to 9 atoms): 534 to 659 s each on 8 vCPUs (AMD EPYC, Intel Xeon).", "ωB97X-D3(BJ) relaxations and vibrations, and single points in four functionals, in PySCF, 2 runs (2 to 3 atoms): 8 to 18 s each on 4 vCPUs (AMD EPYC).", "search for a reaction's path, with the learned potential OrbMol-v2, 2 runs (11 atoms): 275 to 490 s each on 16 vCPUs (AMD EPYC).", "ωB97X-D3(BJ) saddle search and vibrations, and single points in four functionals, in PySCF (11 atoms): 1,897 s on 8 vCPUs (AMD EPYC).", "ωB97X-D3(BJ) relaxation of a complex, its vibrations, and single points in four functionals, in PySCF (11 atoms): 607 s on 8 vCPUs (AMD EPYC).", "CCSD(T) in a triple-zeta basis, and MP2 in that and a quadruple-zeta one, in PySCF, 3 runs (8 to 11 atoms): 481 to 2,754 s each on 16 vCPUs (AMD EPYC).", "CCSD(T) in a triple-zeta basis, and MP2 in that and a quadruple-zeta one, in PySCF, 2 runs (2 to 3 atoms): 4 to 5 s each on 4 vCPUs (AMD EPYC)."]}